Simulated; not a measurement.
{"formula": "FrPu2Cl7", "space_group": "Cmmm", "property": "a calculation that gave no result", "of": {"calculation": "an absorption spectrum", "settings": {"gap": "HSE06", "wavelength": 589, "thickness": 500}}, "method": {"name": "an absorption spectrum, for the crystal as relaxed in r²SCAN+rVV10", "program": "dft"}, "notes": ["The remaining notes are on the crystal's structure and ground state.", "Nearly all the compounds of Fr from which the hull is built are copies of like elements' compounds, so a missing competing phase is likelier than usual.", "A partly filled 5f shell has several states in r²SCAN, and a calculation can end in one that is up to 0.1 eV per atom above the lowest, with another gap and another ranking of the magnetic orders.", "With moments on an open 5f shell, the gap in r²SCAN+rVV10 was typically one to two thirds of HSE06's in our tests, both without spin–orbit coupling, which may narrow them.", "With spin–orbit coupling a gap in r²SCAN+rVV10 is usually too narrow, so it needn't be nearer the real one than the gap without.", "r²SCAN+rVV10 can choose the wrong magnetic order, or give one to a crystal that really has none."], "caution": "The crystal's structure or ground state is in some doubt; see the notes after the results.", "structure": {"cell": {"a": 8.637, "b": 14.04, "c": 5.42}, "sites": [["Fr", "2a", 0, 0, 0], ["Pu", "4j", 0, 0.3044, 0.5], ["Cl", "2c", 0.5, 0, 0.5], ["Cl", "4i", 0, 0.2903, 0], ["Cl", "8q", 0.1877, 0.14, 0.5]], "relaxed_in": "r²SCAN+rVV10", "starting_structure": "a guess, made by putting other elements into another crystal's structure, with its cell estimated from like compounds, by learned potentials and a fit to DFT's volumes"}, "ground_state": {"method": "r²SCAN+rVV10", "program": "dft", "energy_above_hull_meV_per_atom": 25, "magnetic_order": "antiferromagnetic"}, "notes_on_the_results": {"notes": ["The electrons settled in another state when the spectrum was calculated.", "The remaining notes are on the crystal's structure and ground state.", "The ground state's moments on plutonium are the spins alone, without the orbital moments that spin–orbit coupling brings. The real moments on plutonium, and their order, may be quite different, or they may vanish."]}, "run_times": {"this_calculation": ["r²SCAN+rVV10 single point with independent-particle optics (20 atoms, 96 k-points, 1 k-point for the optics, 81 empty bands, spin-polarised): 5.8 min on 16 vCPUs (Intel Xeon)."]}}